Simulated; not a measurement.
{"formula": "La3MgPd8", "space_group": "R3m", "property": "orbital make-up of the electronic states", "method": {"name": "r²SCAN, with Löwdin's projections of the states", "program": "our DFT code", "known_error": "In our tests on 61 crystals, our DFT code and VASP agreed within 0.05 eV on a centre and 1 point on a share nine times in ten, but another choice of orbitals often changes a share by 10 to 60% of itself, and typically moves a centre by 0.1 eV, or by 0.3 for an early metal's d and 0.7 for a metal's p."}, "notes": ["Our DFT code projects the states on free atoms' orbitals, made orthogonal by Löwdin's method, and our own script averages over energy, so counts and shares are approximate.", "A shell's centre is the mean energy of the middle 80% of its filled states, over all its element's atoms, and its marks are the means around their 10% and 90% points. Its count includes its share of the bonds, so a formally empty shell has one too.", "Energies are from the Fermi level, and states are counted down to −12 eV, or −17 for La 5d. A shell may have gaps between its marks, so its centre is a mean and needn't be a level. Weight in a distant band can pull a mark far out, and the centre too.", "Densities of states are of both spins, and are converged to about 5%, except beside narrow peaks and in dips. Those at the Fermi level are averaged over about 0.1 eV, so beside a steep edge they take in its tail.", "The rest of the states lies in shells that aren't named, such as most elements' outer s, or in no orbital, as between the atoms. Most metals' empty p shells aren't projected on, so their neighbours' counts and shares take in part of that weight.", "The d shell of La is wide enough to take in part of the neighbours' states, so its weight in the filled states and at the Fermi level can be too high.", "The f shell of La is empty in the free atom, so its count is mixed in from other states, and its weight in the filled states and at the Fermi level depends much on the projection."], "structure": {"cell": {"a": 5.47, "c": 26.887}, "sites": [["Mg", "3a", 0, 0, 0], ["La", "3a", 0, 0, 0.1238], ["La", "3a", 0, 0, 0.5098], ["La", "3a", 0, 0, 0.6383], ["Pd", "3a", 0, 0, 0.3207], ["Pd", "3a", 0, 0, 0.8202], ["Pd", "9b", 0.1659, 0.8341, 0.4028], ["Pd", "9b", 0.1661, 0.8339, 0.9044]], "relaxed_in": "r²SCAN", "starting_structure": "a guess, made by putting other elements into a known structure and scaling its cell"}, "values": {"filled_shells": {"La 5d": {"electrons_per_atom": 2.2, "centre_eV": -2.81, "lower_mark_eV": -4.7, "upper_mark_eV": -0.5}, "La 4f": {"electrons_per_atom": 0.2, "centre_eV": -2.4, "lower_mark_eV": -4.2, "upper_mark_eV": -0.5}, "Pd 4d": {"electrons_per_atom": 9.3, "centre_eV": -3.05, "lower_mark_eV": -4.6, "upper_mark_eV": -1.5}}, "states_at_the_fermi_level_per_eV_per_atom": 0.37, "mean_states_per_eV_per_atom_in_ranges_from_the_fermi_level": {"−1.5 to 0 eV": 0.55, "−0.3 to 0 eV": 0.37, "0 to 0.3 eV": 0.36, "0 to 1.5 eV": 0.68}, "shares_at_the_fermi_level_percent": {"Pd 4d": 31, "La 5d": 31, "La 4f": 3, "the rest": 35}, "states_at_the_fermi_level_per_eV_per_atom_of_its_element": {"La 5d": 0.46, "La 4f": 0.048, "Pd 4d": 0.17}}, "ground_state": {"method": "r²SCAN", "program": "our DFT code", "energy_above_hull_meV_per_atom": 53, "magnetic_order": "none"}, "notes_on_the_results": {"notes": ["Within 1.5 eV of the Fermi level the density of states, per eV and atom and averaged over about 0.1 eV, is highest (1.03) at the lower end of that range. Within 1.5 eV of the Fermi level it is lowest (0.27) at −0.30 eV."]}, "run_times": {"this_property": ["Our DFT code, r²SCAN single point with density of states (12 atoms, 8×8×8 k-mesh, 14×14×14 k-mesh for the density of states): 70 s on 16 vCPUs (AMD EPYC)."]}}